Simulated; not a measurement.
{"subject": "Diffusion of P in place of Cu, with one Cu vacancy, along the (112)[1-10] symmetric tilt boundary of CuAl2 (θ phase)", "series": ["Vacancies, alone or with a guest, diffusing along the (112)[1-10] symmetric tilt boundary of CuAl2 (θ phase), in which the moving element changes", "Diffusion of P in place of Cu, with one Cu vacancy, along grain boundaries of CuAl2 (θ phase), in which the boundary changes"], "method": "Plane-wave PAW r²SCAN, at a cutoff of 450 eV, with no spin–orbit coupling, zero-point energy, tunnelling or entropy. The periodic cell has 138 sites and one defect, 9.8 Å from its images. Its size is fixed, as are the atoms at its second boundary, 12.1 Å away. The perfect crystal's cell has 96 sites, and meshes that are about as dense. A learned potential proposed the defect's forms and the hops between them, some of several atoms at once, within about 4.5 Å of the boundary. An optimiser of ours then relaxed on r²SCAN's forces the forms that might be lowest, and the forms and saddles of the lowest routes, aiming at 0.03 eV/Å, on 6 k-points and with a Gaussian smearing of 0.25 eV. Those runs had no spin. It passed by those of the host's hops that the potential, corrected by the case's DFT results, put about 0.3 eV or more under their route's top. For some lesser hop it found only a path that stays under the route's top, and no saddle. Hops in which atoms pass from site to site in a ring round the cell, or that take an antisite about half its width from the rest of the defect, were left out. Each relaxed hop was traced from end to end, in steps that move no atom by more than about 1 Å, so a short one may have no points but its ends and its top. No frequencies were calculated. Each energy is a single point on 31 k-points, with a search for lower electronic states, extrapolated from a smearing of 0.15 eV. There the program solves a few k-points and interpolates to the rest, and the search's trials take a coarser mesh. The other methods are such single points on r²SCAN's deciding structures, on 31 k-points, scaled to their own volume of CuAl2: PBEsol (360 eV, lengths × 1.0011) and RPBE (360 eV, lengths × 1.0199). Lengths, charges and moments are r²SCAN's. A route is a chain of hops that carries P on without end, at least partly along the named direction, and its migration barrier is its highest point over that defect's lowest form. A guest and its vacancy or extra atom travel together, within about half the cell's width, so routes on which they part are left out. Of the host's atoms only Cu was sent from site to site, so forms and routes with antisites weren't sought, though any that turned up count. They could raise or lower the barrier. Each migration barrier counts from the lowest state in its own cell, so where the boundary binds the mover it can have a higher one than the crystal and still carry more.", "known_errors": "In random cases without a gap, a second search, twice as hard and on another potential, changed the easiest direction's value by 0.03 eV on average (2% of the mean value), and by over 0.1 eV in 4 of 32, and the other direction's by 0.02 eV on average (1% of the mean value), and by over 0.1 eV in 3 of 32. In tests, mostly of metals' grain boundaries, a new search in a cell of about twice the area changed the easiest direction's value by 0.15 eV on average (8% of the mean value), and by over 0.1 eV in 7 of 12, and the other direction's by 0.13 eV on average (6% of the mean value), and by over 0.1 eV in 3 of 11. One ordered boundary or interface at 0 K isn't a real one, which is more disordered and has many routes. ", "lab_check": "Too few measurements could be compared to pass or fail our migration barriers in conducting compounds. The mean error of r²SCAN was 1.56 eV for 3 loosely measured activation energies of guests in films of TiN (205% of their size, with all of ours too high). Such measurements disagree widely, and a film may have open gaps between its grains.", "clean_boundary": {"method": "r²SCAN", "crystal": "θ phase", "disorientation_deg": 59.03, "energy_J_m2": 0.232, "excess_volume_A": 0.06, "roomiest_hole_radius_A": 2.33, "roomiest_hole_radius_in_the_bulk_A": 1.85, "repeat_in_coincidence_cells": 2, "found_by": "A search of 14,672 trials on interatomic potentials, ranked by the learned PET-MAD, varied the grains' slide, the boundary's number of atoms and its repeat, at the crystal's composition. r²SCAN relaxed the lowest candidates, and this is the lowest of those that ended soundly, or the simplest that ties with it."}, "doubts": ["At the boundary a lone Cu vacancy's lowest route passes through antisites in r²SCAN. Those weren't sought systematically beside the guest, so the guest's barrier may be too high, and its values don't compare with that vacancy's.", "Some of these results are doubtful; see the notes after them."], "in_the_perfect_crystal": [{"defect": "P in place of Cu, with one Cu vacancy", "searched": {"PET-MAD": {"starts": 111, "forms": 34, "paths": 365}, "r²SCAN": {"forms": 6, "paths": 5, "further_tops_looked_at": 1}}, "forms": [{"form": "A", "P": {"neighbours_A": {"Cu": [2.41], "Al": [2.54, 2.54, 2.55, 2.55, 2.75, 2.76, 2.76, 2.76]}, "next_atom_beyond_those_A": 4.07, "Voronoi_volume_A3": 14.7, "from_the_nearest_Cu_site_A": 0.17, "Bader_charge_e": -2.26}, "emptiest_Cu_site_before_it_was_emptied": {"neighbours_A": {"Cu": [2.4, 2.4], "Al": [2.56, 2.56, 2.56, 2.56, 2.56, 2.56, 2.56, 2.56]}, "next_atom_beyond_those_A": 4.24, "Voronoi_volume_A3": 12.1}, "nearest_atom_to_that_site_now_A": 2.23, "P_to_that_A": 2.23, "over_the_lowest_form_eV": {"r²SCAN": 0.0}}, {"form": "B", "P": {"neighbours_A": {"Cu": [2.37], "Al": [2.44, 2.48, 2.61, 2.61, 2.71]}, "next_atom_beyond_those_A": 3.0, "Voronoi_volume_A3": 16.3, "from_the_nearest_Cu_site_A": 1.97}, "antisites": ["Al on Cu, 4.2 Å from the empty site"], "atoms_between_sites": ["P"], "element_of_the_empty_site": "Cu", "emptiest_Cu_site_before_it_was_emptied": {"neighbours_A": {"Cu": [2.4, 2.4], "Al": [2.56, 2.56, 2.56, 2.56, 2.56, 2.56, 2.56, 2.56]}, "next_atom_beyond_those_A": 4.24, "Voronoi_volume_A3": 12.1}, "nearest_atom_to_that_site_now_A": 0.31, "P_to_that_A": 2.92, "host_atoms_well_off_their_sites": 1, "over_the_lowest_form_eV": {"r²SCAN": 0.0}}, {"form": "C", "P": {"neighbours_A": {"Cu": [2.36, 2.37], "Al": [2.63, 2.63, 2.64, 2.65, 2.67, 2.67, 2.68, 2.72]}, "next_atom_beyond_those_A": 4.21, "Voronoi_volume_A3": 13.3, "from_the_nearest_Cu_site_A": 0.04, "Bader_charge_e": -2.1}, "emptiest_Cu_site_before_it_was_emptied": {"neighbours_A": {"Cu": [2.4, 2.4], "Al": [2.56, 2.56, 2.56, 2.56, 2.56, 2.56, 2.56, 2.56]}, "next_atom_beyond_those_A": 4.24, "Voronoi_volume_A3": 12.1}, "nearest_atom_to_that_site_now_A": 2.31, "P_to_that_A": 4.83, "over_the_lowest_form_eV": {"r²SCAN": 0.27}}, {"form": "D", "P": {"neighbours_A": {"Cu": [2.36, 2.36], "Al": [2.62, 2.62, 2.64, 2.64, 2.66, 2.66, 2.71, 2.71]}, "next_atom_beyond_those_A": 4.2, "Voronoi_volume_A3": 13.2, "from_the_nearest_Cu_site_A": 0.06, "Bader_charge_e": -2.11}, "emptiest_Cu_site_before_it_was_emptied": {"neighbours_A": {"Cu": [2.4, 2.4], "Al": [2.56, 2.56, 2.56, 2.56, 2.56, 2.56, 2.56, 2.56]}, "next_atom_beyond_those_A": 4.24, "Voronoi_volume_A3": 12.1}, "nearest_atom_to_that_site_now_A": 2.36, "P_to_that_A": 4.3, "over_the_lowest_form_eV": {"r²SCAN": 0.28}}], "main_hops": [{"hop": 1, "between_forms": ["B", "D"], "atoms_that_move_A": [["Al", 2.11], ["P", 2.01]], "P_at_the_top": {"neighbours_A": {"Cu": [2.3, 2.49], "Al": [2.49, 2.5, 2.53, 2.64, 2.66]}, "next_atom_beyond_those_A": 3.09, "Voronoi_volume_A3": 14.8}, "top_over_its_two_ends_eV": {"r²SCAN": [0.85, 0.57]}, "top_over_the_lowest_form_eV": {"r²SCAN": 0.85}}, {"hop": 2, "between_forms": ["C", "D"], "atoms_that_move_A": [["Cu", 2.31]], "Cu_at_the_top": {"neighbours_A": {"Al": [2.4, 2.4, 2.42, 2.43]}, "next_atom_beyond_those_A": 3.03, "Voronoi_volume_A3": 15.6}, "top_over_its_two_ends_eV": {"r²SCAN": [0.9, 0.89]}, "top_over_the_lowest_form_eV": {"r²SCAN": 1.17}}], "lowest_route_in_any_direction": {"hops_in_a_repeat": 8, "repeat_A": 4.8, "highest_hop": 2, "migration_barrier_eV": {"r²SCAN": 1.17, "PBEsol": 1.06, "RPBE": 0.95}}}], "at_the_boundary": [{"defect": "P in place of Cu, with one Cu vacancy", "searched": {"PET-MAD": {"starts": 716, "forms": 606, "paths": 516}, "r²SCAN": {"forms": 45, "paths": 23, "further_tops_looked_at": 21}}, "forms": [{"form": "A", "P": {"height_A": 0.01, "neighbours_A": {"Al": [2.39, 2.41, 2.43, 2.5, 2.7, 2.74, 2.92], "Cu": [2.85]}, "next_atom_beyond_those_A": 3.24, "Voronoi_volume_A3": 15.0, "from_the_nearest_Cu_site_A": 2.85}, "antisites": ["Al on Cu, 2.7 Å from the empty site", "Cu on Al, 4.8 Å from the empty site"], "atoms_between_sites": ["Al", "Al", "Al", "P"], "element_of_the_empty_site": "Al", "emptiest_Cu_site_before_it_was_emptied": {"height_A": 0.07, "neighbours_A": {"Al": [2.41, 2.54, 2.56, 2.61, 2.66, 2.69, 2.83, 2.87, 2.92], "Cu": [2.5, 2.89]}, "next_atom_beyond_those_A": 3.44, "Voronoi_volume_A3": 13.9}, "nearest_atom_to_that_site_now_A": 0.66, "P_to_that_A": 2.85, "host_atoms_well_off_their_sites": 4, "over_the_lowest_form_eV": {"r²SCAN": 0.0}}, {"form": "B", "P": {"height_A": 1.98, "neighbours_A": {"Cu": [2.33], "Al": [2.48, 2.48, 2.57, 2.59, 2.6]}, "next_atom_beyond_those_A": 3.15, "Voronoi_volume_A3": 16.6, "from_the_nearest_Cu_site_A": 2.5}, "antisites": ["Al on Cu, 4.9 Å from the empty site"], "atoms_between_sites": ["P"], "element_of_the_empty_site": "Cu", "emptiest_Cu_site_before_it_was_emptied": {"height_A": 1.85, "neighbours_A": {"Al": [2.49, 2.52, 2.52, 2.56, 2.56, 2.61, 2.68, 2.76, 2.94], "Cu": [2.53, 2.72]}, "next_atom_beyond_those_A": 3.91, "Voronoi_volume_A3": 13.0}, "nearest_atom_to_that_site_now_A": 0.25, "P_to_that_A": 2.72, "host_atoms_well_off_their_sites": 1, "over_the_lowest_form_eV": {"r²SCAN": 0.03}}, {"form": "C", "P": {"height_A": 1.19, "neighbours_A": {"Al": [2.36, 2.46, 2.47, 2.5, 2.57, 2.57, 2.92]}, "next_atom_beyond_those_A": 3.36, "Voronoi_volume_A3": 15.2, "from_the_nearest_Cu_site_A": 1.34}, "emptiest_Cu_site_before_it_was_emptied": {"height_A": 0.03, "neighbours_A": {"Al": [2.43, 2.46, 2.58, 2.59, 2.62, 2.66, 2.77], "Cu": [2.48, 2.72]}, "next_atom_beyond_those_A": 3.1, "Voronoi_volume_A3": 13.8}, "nearest_atom_to_that_site_now_A": 2.1, "P_to_that_A": 2.85, "over_the_lowest_form_eV": {"r²SCAN": 0.05}}, {"form": "D", "P": {"height_A": 2.11, "neighbours_A": {"Cu": [2.36], "Al": [2.42, 2.52, 2.55, 2.59, 2.67, 2.76, 2.9, 3.03]}, "next_atom_beyond_those_A": 3.45, "Voronoi_volume_A3": 14.7, "from_the_nearest_Cu_site_A": 0.5}, "emptiest_Cu_site_before_it_was_emptied": {"height_A": 0.21, "neighbours_A": {"Al": [2.39, 2.44, 2.45, 2.52, 2.56, 2.6, 2.69], "Cu": [2.52, 2.74, 2.98]}, "next_atom_beyond_those_A": 3.19, "Voronoi_volume_A3": 13.1}, "nearest_atom_to_that_site_now_A": 2.19, "P_to_that_A": 4.78, "over_the_lowest_form_eV": {"r²SCAN": 0.12}}, {"form": "E", "P": {"height_A": 1.71, "neighbours_A": {"Cu": [2.23], "Al": [2.36, 2.39, 2.46, 2.52]}, "next_atom_beyond_those_A": 2.86, "Voronoi_volume_A3": 15.3, "from_the_nearest_Cu_site_A": 2.6}, "antisites": ["Al on Cu, 4.9 Å from the empty site"], "atoms_between_sites": ["Al", "Cu", "P"], "element_of_the_empty_site": "Cu", "emptiest_Cu_site_before_it_was_emptied": {"height_A": 0.21, "neighbours_A": {"Al": [2.39, 2.44, 2.45, 2.52, 2.56, 2.6, 2.69], "Cu": [2.52, 2.74, 2.98]}, "next_atom_beyond_those_A": 3.19, "Voronoi_volume_A3": 13.1}, "nearest_atom_to_that_site_now_A": 0.67, "P_to_that_A": 3.02, "host_atoms_well_off_their_sites": 3, "over_the_lowest_form_eV": {"r²SCAN": 1.58}}], "main_hops": [{"hop": 1, "between_forms": ["one that isn't listed", "one that isn't listed"], "atoms_that_move_A": [["Cu", 2.61], ["Al", 1.01], ["P", 0.93]], "P_at_the_top": {"height_A": 0.31, "neighbours_A": {"Al": [2.41, 2.51, 2.54, 2.57, 2.57, 2.69], "Cu": [2.59]}, "next_atom_beyond_those_A": 2.96, "Voronoi_volume_A3": 14.7}, "top_over_the_lowest_form_eV": {"r²SCAN": 1.69}}, {"hop": 2, "between_forms": ["E", "one that isn't listed"], "atoms_that_move_A": [["Cu", 2.31], ["Al", 0.91]], "Cu_at_the_top": {"height_A": 2.63, "neighbours_A": {"P": [2.22], "Al": [2.38, 2.43, 2.62], "Cu": [2.4]}, "next_atom_beyond_those_A": 2.89, "Voronoi_volume_A3": 15.0}, "top_over_the_lowest_form_eV": {"r²SCAN": 1.7}}, {"hop": 3, "between_forms": ["E", "D"], "atoms_that_move_A": [["Cu", 2.33], ["P", 2.28], ["Al", 1.56], ["Al", 0.89]], "P_at_the_top": {"height_A": 1.72, "neighbours_A": {"Cu": [2.22], "Al": [2.39, 2.41, 2.45, 2.49, 2.65]}, "next_atom_beyond_those_A": 3.29, "Voronoi_volume_A3": 15.4}, "top_over_its_two_ends_eV": {"r²SCAN": [0.14, 1.6]}, "top_over_the_lowest_form_eV": {"r²SCAN": 1.72}}, {"hop": 4, "between_forms": ["one that isn't listed", "one that isn't listed"], "atoms_that_move_A": [["P", 2.63], ["Al", 2.08]], "P_at_the_top": {"height_A": 0.13, "neighbours_A": {"Al": [2.25, 2.29, 2.45, 2.65, 2.74], "Cu": [2.26]}, "next_atom_beyond_those_A": 3.29, "Voronoi_volume_A3": 15.7}, "top_over_the_lowest_form_eV": {"r²SCAN": 1.72}}], "lowest_route_along_[1-10]": {"hops_in_a_repeat": 27, "repeat_A": {"[1-10]": 8.49, "[11-1]": 4.87}, "highest_hop": 4, "migration_barrier_eV": {"r²SCAN": 1.72, "PBEsol": 1.8, "RPBE": 1.46}}, "lowest_route_along_[11-1]": {"hops_in_a_repeat": 27, "repeat_A": {"[1-10]": 8.49, "[11-1]": 4.87}, "highest_hop": 4, "migration_barrier_eV": {"r²SCAN": 1.72, "PBEsol": 1.8, "RPBE": 1.46}}}], "result": {"in the perfect crystal": {"migration_barrier_eV": {"r²SCAN": 1.17, "PBEsol": 1.06, "RPBE": 0.95}}, "along [1-10]": {"migration_barrier_eV": {"r²SCAN": 1.72, "PBEsol": 1.8, "RPBE": 1.46}}, "along [11-1]": {"migration_barrier_eV": {"r²SCAN": 1.72, "PBEsol": 1.8, "RPBE": 1.46}}, "segregation_energy_eV_negative_if_bound": {"r²SCAN": -0.61, "PBEsol": -0.55, "RPBE": -0.48}, "easiest_top_over_the_lowest_state_in_the_perfect_crystal_eV": {"r²SCAN": 1.12, "PBEsol": 1.25, "RPBE": 0.98}, "easiest_direction_less_the_perfect_crystal_eV": {"r²SCAN": 0.56, "PBEsol": 0.74, "RPBE": 0.52}, "agreement": "The methods agree on the sign. In r²SCAN, PBEsol and RPBE the migration barrier is higher along the boundary. They span 0.22 eV, or 30% of the largest.", "with_the_segregation_energy_counted": {"about": "That difference plus the segregation energy is the change in the activation energy of the flux that this defect carries, while it's dilute and in equilibrium with the perfect crystal. A strongly bound one soon fills its sites, and then gains less. Another defect may carry more.", "easiest_direction_less_the_perfect_crystal_eV": {"r²SCAN": -0.05, "PBEsol": 0.18, "RPBE": 0.03}, "agreement": "In PBEsol that flux has a higher activation energy along the boundary. In r²SCAN and RPBE the difference is within 0.05 eV of zero. They span 0.23 eV, or 128% of the largest."}, "log10_rates": {"about": "The common logarithm of (kT/h) exp(−E/kT), per second, with that migration barrier as E. The prefactor is assumed, and entropies and correlation are left out, so it may be off by a few powers of ten. It's for a defect that is already there.", "at_100_C": {"easiest direction": {"r²SCAN": -10.3, "PBEsol": -11.4, "RPBE": -6.8, "spread": 4.6}, "perfect crystal": {"r²SCAN": -2.9, "PBEsol": -1.4, "RPBE": 0.1, "spread": 3.0}}, "at_400_C": {"easiest direction": {"r²SCAN": 0.3, "PBEsol": -0.3, "RPBE": 2.2, "spread": 2.5}, "perfect crystal": {"r²SCAN": 4.4, "PBEsol": 5.2, "RPBE": 6.0, "spread": 1.6}}}}, "structures": {"of": "P in place of Cu, with one Cu vacancy, at the boundary, relaxed in r²SCAN", "cell_A": [[8.4873, 4.8752, 0.0], [0.0, 9.7504, 0.0], [0.0, 0.0, 24.1337]], "boundary_at_z_A": 12.07, "symbols": "Al Al Al Al Al Al Al Al Al Al Al Al Al Al Al Cu Cu Cu Cu Cu Cu Cu Cu Cu Cu Cu Al Al Al Al Al Al Al Al Al Al Al Al Al Al Al Al Al Al Al Al Al Al Al Al Al Al Al Al Al Al Al Al Al Al Al Al Al Al Al Al Al Al Al Al Al Al Al Al Al Al Al Al Al Al Al Al Al Al Al Al Al Al Al Al Al Al Al Al Al Al Al Al Al Al Al Al Al Cu Cu Cu Cu Cu Cu Cu Cu Cu Cu Cu Cu Cu Cu Cu Cu Cu Cu Cu Cu Cu Cu Cu Cu Cu Cu Cu Cu Cu Cu Cu Cu Cu P", "lowest_form_A": [[5.26, 6.21, 0.24], [5.37, 11.35, 0.3], [1.02, 3.48, 0.87], [1.04, 8.43, 1.06], [6.68, 4.68, 1.79], [3.84, 9.62, 1.83], [6.82, 9.65, 1.85], [3.94, 4.65, 1.85], [4.6, 9.84, 22.17], [7.44, 8.48, 22.81], [7.35, 13.24, 23.09], [3.24, 3.05, 23.46], [3.14, 7.98, 23.46], [8.26, 5.86, 23.91], [8.46, 10.73, 23.94], [2.21, 10.49, 0.03], [5.4, 8.66, 0.21], [7.33, 7.24, 1.54], [7.44, 12.09, 1.56], [3.24, 7.19, 1.64], [3.24, 2.31, 1.65], [5.28, 12.27, 22.18], [5.28, 7.36, 22.19], [1.08, 7.25, 22.24], [1.07, 2.35, 22.29], [2.49, 5.52, 24.07], [1.12, 5.88, 2.39], [1.08, 1.11, 2.41], [5.34, 12.14, 3.08], [5.32, 7.32, 3.09], [8.25, 13.36, 3.78], [8.25, 8.46, 3.8], [2.42, 3.56, 3.82], [2.44, 8.44, 3.84], [5.36, 4.76, 4.46], [5.35, 9.64, 4.48], [1.1, 1.28, 5.22], [1.11, 6.16, 5.22], [6.71, 7.33, 5.89], [6.71, 12.22, 5.88], [4.0, 7.32, 5.9], [4.0, 2.44, 5.88], [1.11, 8.51, 6.55], [1.09, 3.63, 6.54], [5.36, 5.06, 7.3], [5.38, 9.86, 7.3], [8.28, 11.08, 7.94], [8.28, 6.2, 7.96], [2.45, 11.05, 8.01], [2.44, 6.19, 7.92], [5.36, 7.35, 8.8], [5.36, 12.25, 8.65], [1.1, 8.67, 9.34], [1.13, 3.9, 9.35], [6.82, 9.98, 9.93], [6.86, 5.04, 9.96], [4.13, 9.99, 9.9], [3.9, 4.99, 9.9], [1.04, 6.25, 10.94], [1.14, 1.32, 10.73], [5.41, 13.08, 11.46], [5.7, 8.57, 11.74], [0.02, 8.75, 11.92], [0.11, 3.9, 11.92], [3.14, 7.0, 12.55], [3.09, 2.42, 12.5], [7.23, 11.06, 12.78], [7.44, 6.18, 12.9], [1.6, 9.87, 13.85], [4.56, 4.88, 13.74], [1.85, 4.9, 13.85], [4.63, 9.89, 13.92], [7.37, 8.69, 14.46], [7.36, 13.51, 14.46], [3.13, 2.41, 15.24], [3.12, 7.26, 15.25], [0.19, 1.27, 15.9], [0.27, 6.1, 15.83], [6.09, 11.04, 15.93], [6.01, 6.11, 15.89], [3.12, 9.8, 16.51], [3.13, 4.93, 16.54], [7.38, 13.37, 17.29], [7.37, 8.49, 17.3], [1.76, 7.31, 17.93], [1.78, 2.43, 17.95], [4.48, 7.33, 17.96], [4.49, 12.2, 17.97], [7.38, 6.14, 18.58], [7.38, 11.02, 18.6], [3.13, 9.69, 19.35], [3.13, 4.82, 19.38], [0.2, 3.58, 20.0], [0.22, 8.47, 20.0], [6.04, 3.65, 20.04], [6.02, 8.54, 20.06], [3.13, 7.36, 20.69], [3.13, 2.47, 20.7], [7.38, 5.94, 21.38], [7.39, 10.93, 21.4], [1.73, 4.74, 21.91], [1.76, 9.65, 21.93], [4.54, 4.92, 22.08], [7.44, 6.07, 3.75], [7.49, 10.96, 3.8], [3.23, 6.04, 3.8], [3.22, 10.92, 3.84], [7.48, 4.9, 5.86], [7.47, 9.77, 5.89], [3.23, 9.75, 5.94], [3.23, 4.88, 5.87], [7.48, 13.48, 7.96], [7.48, 8.59, 8.0], [3.26, 8.58, 8.04], [3.23, 3.71, 7.93], [3.26, 2.6, 10.1], [3.22, 7.36, 10.15], [7.46, 7.42, 10.23], [7.43, 12.32, 10.17], [5.3, 6.15, 11.5], [0.93, 7.25, 13.66], [0.98, 2.5, 13.73], [5.31, 7.27, 13.79], [5.26, 12.24, 13.74], [1.0, 8.53, 15.82], [1.0, 3.66, 15.88], [5.26, 8.55, 15.88], [5.25, 3.67, 15.87], [1.01, 9.74, 17.92], [1.01, 4.87, 17.95], [5.24, 4.88, 17.96], [5.25, 9.77, 17.97], [1.0, 1.2, 20.02], [1.0, 6.09, 20.02], [5.26, 6.12, 20.05], [5.25, 10.98, 20.07], [3.18, 9.46, 12.07]], "top_of_the_easiest_route_A": [[5.26, 6.21, 0.24], [5.37, 11.35, 0.3], [1.02, 3.48, 0.87], [1.04, 8.43, 1.06], [6.68, 4.68, 1.79], [3.84, 9.62, 1.83], [6.82, 9.65, 1.85], [3.94, 4.65, 1.85], [4.6, 9.84, 22.17], [7.44, 8.48, 22.81], [7.35, 13.24, 23.09], [3.24, 3.05, 23.46], [3.14, 7.98, 23.46], [8.26, 5.86, 23.91], [8.46, 10.73, 23.94], [2.21, 10.49, 0.03], [5.4, 8.66, 0.21], [7.33, 7.24, 1.54], [7.44, 12.09, 1.56], [3.24, 7.19, 1.64], [3.24, 2.31, 1.65], [5.28, 12.27, 22.18], [5.28, 7.36, 22.19], [1.08, 7.25, 22.24], [1.07, 2.35, 22.29], [2.49, 5.52, 24.07], [1.14, 5.88, 2.39], [1.09, 1.11, 2.4], [5.35, 12.12, 3.07], [5.32, 7.29, 3.08], [8.26, 13.32, 3.75], [8.26, 8.42, 3.78], [2.43, 3.53, 3.82], [2.45, 8.41, 3.82], [5.35, 4.74, 4.45], [5.35, 9.61, 4.46], [1.1, 1.22, 5.21], [1.12, 6.07, 5.21], [6.71, 7.27, 5.85], [6.69, 12.15, 5.84], [4.0, 7.25, 5.89], [3.99, 2.38, 5.9], [1.12, 8.43, 6.43], [1.11, 3.56, 6.54], [5.35, 4.91, 7.26], [5.36, 9.78, 7.31], [8.3, 10.99, 7.9], [8.26, 6.1, 7.91], [2.46, 10.96, 8.0], [2.47, 6.09, 7.99], [5.36, 7.24, 8.59], [5.34, 12.14, 8.62], [1.11, 8.63, 9.11], [1.07, 3.73, 9.34], [6.74, 9.83, 9.8], [6.62, 4.91, 9.84], [3.99, 9.77, 10.02], [3.89, 4.85, 10.09], [1.17, 6.02, 10.81], [1.22, 1.67, 11.13], [5.44, 11.74, 11.44], [5.39, 6.75, 11.33], [0.9, 8.95, 11.64], [-0.23, 3.89, 11.95], [3.37, 8.43, 12.36], [3.2, 3.35, 12.43], [7.09, 10.66, 13.68], [7.6, 6.06, 12.9], [1.82, 9.96, 13.93], [5.14, 4.94, 13.6], [1.5, 5.09, 13.8], [4.48, 9.97, 14.07], [7.4, 8.22, 14.61], [7.47, 13.5, 14.38], [3.12, 2.48, 15.22], [3.03, 7.31, 14.99], [0.24, 1.27, 15.9], [0.25, 6.22, 15.9], [5.99, 11.15, 16.04], [5.99, 6.18, 15.92], [3.11, 9.81, 16.57], [3.12, 5.08, 16.54], [7.37, 13.44, 17.27], [7.38, 8.54, 17.34], [1.77, 7.36, 17.94], [1.77, 2.47, 17.96], [4.47, 7.37, 17.99], [4.45, 12.28, 18.01], [7.38, 6.19, 18.62], [7.38, 11.08, 18.6], [3.12, 9.72, 19.39], [3.12, 4.86, 19.38], [0.2, 3.62, 20.0], [0.22, 8.5, 20.01], [6.04, 3.68, 20.06], [6.02, 8.56, 20.08], [3.13, 7.39, 20.69], [3.12, 2.51, 20.7], [7.38, 5.93, 21.39], [7.39, 10.92, 21.41], [1.72, 4.75, 21.92], [1.75, 9.66, 21.93], [4.53, 4.93, 22.08], [7.45, 6.04, 3.73], [7.49, 10.92, 3.79], [3.23, 6.0, 3.81], [3.23, 10.9, 3.83], [7.48, 4.84, 5.81], [7.47, 9.71, 5.86], [3.24, 9.7, 5.9], [3.22, 4.81, 5.9], [7.46, 13.39, 7.88], [7.49, 8.48, 7.93], [3.26, 8.49, 7.97], [3.22, 3.63, 8.0], [3.28, 2.42, 10.14], [3.15, 7.33, 10.16], [7.47, 7.27, 10.13], [5.76, 9.23, 11.95], [7.46, 2.51, 10.02], [3.26, 5.95, 12.38], [1.11, 2.58, 13.63], [5.22, 7.4, 13.7], [5.18, 12.3, 13.81], [1.0, 8.58, 15.8], [1.04, 3.71, 15.87], [5.26, 8.57, 15.92], [5.22, 3.79, 15.88], [1.0, 9.77, 17.94], [1.0, 4.92, 17.94], [5.24, 4.93, 17.99], [5.24, 9.81, 18.0], [1.0, 1.23, 20.03], [0.99, 6.12, 20.02], [5.25, 6.15, 20.06], [5.26, 11.02, 20.08], [8.04, 12.11, 12.2]]}, "notes_on_the_results": {"doubts": ["For P in place of Cu, with one Cu vacancy, at the boundary: its lowest form has an atom on another element's site, and might come apart. Such forms weren't sought systematically, so other cells may have one that was missed. The relaxed hops of its routes don't pass that form, so its barriers assume equilibrium between the forms, and leaving it may take more.", "For P in place of Cu, with one Cu vacancy, at the boundary: its route along [1-10] passes a form with an atom on another element's site, and such routes weren't sought systematically.", "For P in place of Cu, with one Cu vacancy, at the boundary: its route along [11-1] passes a form with an atom on another element's site, and such routes weren't sought systematically.", "For P in place of Cu, with one Cu vacancy, in the perfect crystal: its route in any direction passes a form with an atom on another element's site, and such routes weren't sought systematically."]}, "run_times": ["search for forms and paths on the learned potential PET-MAD (137 atoms): 5,337 s on 16 vCPUs (Intel Xeon).", "r²SCAN relaxations of forms, paths and saddles in the DFT code, 11 runs (95 to 137 atoms): 49 to 893 s each on 8 vCPUs (AMD EPYC, AMD EPYC 9755).", "force constants on the learned potential PET-MAD, from which DFT's optimiser starts, 23 runs (137 atoms): 40 to 204 s each on 8 vCPUs (AMD EPYC, Intel Xeon).", "search for forms and paths on the learned potential PET-MAD, 12 runs (95 to 137 atoms): 3 to 2,318 s each on 8 vCPUs (AMD EPYC, Intel Xeon).", "r²SCAN relaxations of forms, paths and saddles in the DFT code, 25 runs (137 atoms): 12 to 97 s each on one H100.", "r²SCAN single point, with a search for lower electronic states, in the DFT code, 9 runs (137 atoms): 28 to 43 s each on one H100.", "PBEsol stresses of the perfect crystal, for its lattice, in the DFT code (6 atoms): 51 s on 16 vCPUs (AMD EPYC).", "PBEsol single point, with a search for lower electronic states, in the DFT code, 4 runs (137 atoms): 15 to 19 s each on one H100.", "RPBE stresses of the perfect crystal, for its lattice, in the DFT code (6 atoms): 49 s on 16 vCPUs (AMD EPYC).", "RPBE single point, with a search for lower electronic states, in the DFT code, 5 runs (137 to 138 atoms): 16 to 19 s each on one H100.", "r²SCAN single point, with a search for lower electronic states, in the DFT code (138 atoms): 25 s on one H200.", "PBEsol single point, with a search for lower electronic states, in the DFT code (138 atoms): 15 s on one H200.", "r²SCAN single point, with a search for lower electronic states, in the DFT code, 7 runs (95 to 96 atoms): 174 to 568 s each on 8 vCPUs (AMD EPYC, AMD EPYC 9755, Intel Xeon).", "PBEsol single point, with a search for lower electronic states, in the DFT code, 4 runs (95 to 96 atoms): 112 to 212 s each on 8 vCPUs (AMD EPYC, AMD EPYC 9755, Intel Xeon).", "RPBE single point, with a search for lower electronic states, in the DFT code, 4 runs (95 to 96 atoms): 129 to 183 s each on 8 vCPUs (AMD EPYC, Intel Xeon)."]}